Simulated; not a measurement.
{"material": "R-3c TeO₃(10-11) on Fd-3m Si(111)", "family": "junctions of semiconductors and insulators", "design": {"substrate": "Si", "film": "TeO3", "fit": 1}, "method": "One abrupt interface between two stoichiometric slabs in vacuum, at 0 K, with the film strained to the substrate. Indices are on the axes of each space group's standard setting. Each crystal was relaxed beforehand in r²SCAN+rVV10 in VASP. The learned potential PET-MAD ranked its faces and endings, and with D3 chose the arrangement, and but for magnetic metals and some other magnets set the film's thinning and inner displacements and each slab's far face, which DFT holds as they are. r²SCAN+rVV10 in our DFT code (PAW, 480 eV, dipole correction) relaxed up to 6 Å on each side of the interface, and the same atoms of each slab alone, for up to three pairs of endings. The values are those of the pair with the highest work of separation less the cost of its two cuts, which is the potential's less what the bare slabs gain in DFT. Band edges are those of the unstrained bulk crystals in HSE06, plus any spin–orbit shift from r²SCAN in VASP, lined up by the atoms' potentials in each slab's middle, and followed to the interface along any field there.", "check_against_measurements": {"summary": "The valence offsets were compared with published measurements on 103 pairs, whatever face was measured, and the conduction offsets on 40, many of them derived from measured gaps. They were 0.91 and 0.93 eV off (root mean square). Half of the valence offsets were within 0.38 eV, but 19 missed by over 1 eV, and the worst by 3.9 eV. Sorted afterwards, those with a face that is said to be made neutral by a partly filled plane, or with a warning of a field, did no better than predicting no change, and those with a gap of over 6 eV were about 1.2 eV off. The work and the dipole are unchecked. About a fifth of the library was added after this comparison: most of its magnets, ordered alloys and semimetals, every crystal of over 24 atoms, and those with Pr, Nd or a noble gas.", "properties": {"valence offset": {"bar": "missed, with a mean error in a change of 0.92 eV, against a bar of 0.35 and 1.76 for predicting no change", "least_change_taken_as_resolved": "0.95 eV"}, "conduction offset": {"bar": "missed, with a mean error in a change of 0.70 eV, against a bar of 0.35 and 1.42 for predicting no change", "least_change_taken_as_resolved": "0.95 eV"}}}, "warnings": ["Nothing tests how far the two crystals would react in time, or whether this interface could be grown. Other faces, endings or oxygen contents can give very different values."], "caution": "Some of these results are doubtful; see the notes after them.", "substrate": {"formula": "Si", "space_group": "Fd-3m", "lattice_lengths_A": [5.431, 5.431, 5.431], "face": "(111)", "cells_in_the_ending": 1, "outer_planes_before_relaxing": "Si, Si at 0.8 Å", "hse06_gap_eV": 1.12, "r2scan_rvv10_gap_without_spin_orbit_coupling_eV": 0.72, "spin_orbit_coupling_included": false}, "film": {"formula": "TeO3", "space_group": "R-3c", "lattice_lengths_A": [4.883, 4.883, 13.041], "face": "(10-11)", "cells_in_the_ending": 2, "outer_planes_before_relaxing": "O, O₂ at 0.6 Å, Te₂ at 1.0 Å, O₂ at 1.4 Å", "on_the_relaxed_bare_face": "each element's outermost atom lies at a depth of 0.0 Å for O and 1.4 Å for Te", "note": "The lattice lengths are the unstrained crystal's, and the bare levels the strained film's.", "hse06_gap_eV": 3.15, "r2scan_rvv10_gap_without_spin_orbit_coupling_eV": 2.13, "spin_orbit_coupling_included": true}, "fit": "4 cells of TeO₃(10-11) on 7 of Si(111), with [1-10-1] along [2-31], in 89.4 Å² and 263 atoms; the film is strained by +4.0% and −3.7% in the plane and +0.2% along its normal", "values": {"valence_offset_eV": -2.53, "conduction_offset_eV": -0.5, "shortest_distance_across_A": 1.6, "alignment": "staggered (type II), with the lower conduction edge in TeO₃ and the higher valence edge in Si"}, "standard_errors": {}, "definitions": {"valence_offset_eV": "The film's valence edge less the substrate's.", "conduction_offset_eV": "The film's conduction edge less the substrate's.", "shortest_distance_across_A": "The shortest distance between an atom of the substrate and one of the film."}, "search": ["the learned potential PET-MAD, with D3's dispersion, relaxed 32 placings, and has a work of separation of 4.30 J/m² for this one", "Si ends, before relaxing and in one cell of its face, in Si, Si at 0.8 Å", "TeO₃(10-11) is made neutral by a partly filled outer plane, and ends, before relaxing and in 2 cells of its face, in O, O₂ at 0.6 Å, Te₂ at 1.0 Å, O₂ at 1.4 Å", "the far face of Si, away from the interface, is capped with hydrogen, which the count of atoms includes"], "bonding": "shortest distance across 1.60 Å (O–Si, the film's atom first); contacts within 1.17 times their covalent radii and 0.7 Å of both atoms' shortest: O–Si 7.8 per nm² at 1.60–1.65 Å", "structure": {"cell_A": [[-1.92, 9.977, 0.0], [-7.681, -6.652, 0.0], [0.0, 0.0, 60.48]], "symbols": "Si Si Si Si Si Si Si Si Si Si Si Si Si Si Si Si H Si Si Si Si Si Si Si Si Si Si Si Si Si Si Si Si H Si Si Si Si Si Si Si Si Si Si Si Si Si Si Si Si H Si Si Si Si Si Si Si Si Si Si Si Si Si Si Si Si H Si Si Si Si Si Si Si Si Si Si Si Si Si Si Si Si H Si Si Si Si Si Si Si Si Si Si Si Si Si Si Si Si H Si Si Si Si Si Si Si Si Si Si Si Si Si Si Si Si H O O O Te Te O O O O O O Te Te O O O O O O Te Te O O O O O O Te Te O O O O O O Te Te O O O O O O Te Te O O O O O O Te Te O O O O O O Te Te O O O O O O Te Te O O O O O O Te Te O O O O O O Te Te O O O O O O Te Te O O O O O O Te Te O O O O O O Te Te O O O O O O Te Te O O O O O O Te Te O O O O O O Te Te O O O O O O Te Te O O O", "substrate_atoms": 119, "positions_from_the_learned_potential_A": [[-5.75, -3.32, 9.23], [-3.83, -2.21, 9.98], [-3.83, -2.21, 12.33], [-5.75, -1.11, 13.11], [-5.76, -1.11, 15.46], [-5.76, -3.33, 16.24], [-5.76, -3.33, 18.59], [-3.84, -2.22, 19.38], [-3.84, -2.22, 21.73], [-5.76, -1.11, 22.51], [-5.76, -1.11, 24.87], [-5.76, -3.33, 25.65], [-5.76, -3.33, 27.98], [-3.86, -2.22, 28.78], [-3.91, -2.13, 31.12], [-5.94, -1.11, 31.87], [-5.75, -3.32, 7.73], [-7.67, 0.0, 9.23], [-5.75, 1.11, 9.98], [-5.75, 1.11, 12.33], [-7.67, 2.22, 13.11], [-7.68, 2.22, 15.46], [-7.68, 0.0, 16.24], [-7.68, 0.0, 18.59], [-5.76, 1.11, 19.38], [-5.76, 1.11, 21.73], [-7.68, 2.22, 22.51], [-7.68, 2.22, 24.87], [-7.68, 0.0, 25.65], [-7.68, 0.02, 28.0], [-5.75, 1.12, 28.77], [-5.73, 1.1, 31.12], [-7.59, 2.34, 31.66], [-7.67, 0.01, 7.73], [-3.83, 0.0, 9.23], [-1.91, 1.11, 9.98], [-1.91, 1.11, 12.33], [-3.83, 2.22, 13.11], [-3.84, 2.22, 15.46], [-3.84, 0.0, 16.24], [-3.84, 0.0, 18.59], [-1.92, 1.11, 19.38], [-1.92, 1.11, 21.73], [-3.84, 2.22, 22.51], [-3.84, 2.22, 24.87], [-3.84, 0.0, 25.65], [-3.85, -0.01, 27.99], [-1.93, 1.09, 28.78], [-1.98, 1.11, 31.13], [-3.85, 2.22, 32.04], [-3.83, 0.01, 7.73], [-5.75, 3.33, 9.23], [-3.83, 4.44, 9.98], [-3.83, 4.44, 12.33], [-5.75, 5.55, 13.11], [-5.76, 5.54, 15.46], [-5.76, 3.33, 16.24], [-5.76, 3.33, 18.59], [-3.84, 4.43, 19.38], [-3.84, 4.43, 21.73], [-5.76, 5.54, 22.51], [-5.76, 5.54, 24.87], [-5.76, 3.33, 25.65], [-5.75, 3.34, 28.0], [-3.85, 4.44, 28.85], [-3.91, 4.42, 31.21], [-5.7, 5.73, 32.08], [-5.75, 3.33, 7.73], [-9.59, 3.33, 9.23], [-7.67, 4.44, 9.98], [-7.67, 4.44, 12.33], [-7.67, -4.43, 13.11], [-7.68, -4.43, 15.46], [-7.68, -6.65, 16.24], [-7.68, -6.65, 18.59], [-7.68, 4.43, 19.38], [-7.68, 4.43, 21.73], [-7.68, -4.43, 22.51], [-7.68, -4.43, 24.87], [0.0, 0.0, 25.65], [-9.59, 3.3, 28.03], [-7.67, 4.44, 28.79], [-7.54, 4.55, 31.16], [-7.67, -4.51, 31.61], [-9.59, 3.33, 7.73], [-1.91, 3.33, 9.23], [-7.67, -2.21, 9.98], [-7.67, -2.21, 12.33], [-1.91, 5.55, 13.11], [-1.92, 5.54, 15.46], [-1.92, 3.33, 16.24], [-1.92, 3.33, 18.59], [-7.68, -2.22, 19.38], [-7.68, -2.22, 21.73], [-1.92, 5.54, 22.51], [-1.92, 5.54, 24.87], [-1.92, 3.33, 25.65], [-1.96, 3.31, 27.99], [-7.71, -2.23, 28.68], [-7.72, -2.32, 30.99], [-1.88, 5.01, 32.26], [-1.91, 3.33, 7.73], [-3.83, 6.66, 9.23], [-1.91, 7.76, 9.98], [-1.91, 7.76, 12.33], [-1.91, -1.11, 13.11], [-1.92, -1.11, 15.46], [-3.84, 6.65, 16.24], [-3.84, 6.65, 18.59], [-1.92, 7.76, 19.38], [-1.92, 7.76, 21.73], [-1.92, -1.11, 22.51], [-1.92, -1.11, 24.87], [-3.84, 6.65, 25.65], [-3.85, 6.65, 28.02], [-1.92, 7.73, 28.85], [-1.93, 7.95, 31.25], [-2.01, -1.07, 32.01], [-3.83, 6.66, 7.73], [-4.64, -1.74, 52.07], [-9.08, 2.52, 52.75], [-8.13, -3.75, 52.27], [-5.15, 6.9, 51.3], [-7.93, -1.76, 51.39], [-6.07, -4.81, 50.94], [-7.38, 0.09, 50.95], [-3.6, 6.03, 50.45], [-6.46, -2.28, 50.29], [-0.34, -0.17, 49.72], [-1.38, 4.73, 49.86], [-3.24, 4.49, 49.36], [-6.04, -3.82, 49.25], [-8.9, 0.78, 48.89], [-7.89, -4.19, 48.89], [-3.74, 7.89, 48.3], [-6.6, -0.4, 48.33], [-2.85, 5.51, 47.77], [-5.72, -2.79, 47.69], [-2.25, 7.27, 47.25], [-1.3, 2.33, 47.25], [-9.36, 2.42, 46.84], [-8.38, -2.55, 46.85], [-8.4, 0.03, 46.26], [-7.44, -4.96, 46.26], [-3.32, 7.08, 45.67], [-6.2, -1.24, 45.67], [-8.07, -1.53, 45.23], [-5.19, 6.78, 45.23], [-2.27, 4.82, 44.79], [-5.15, -3.49, 44.79], [-8.71, 1.89, 44.21], [-7.75, -3.1, 44.21], [-7.78, -0.47, 43.67], [-2.98, -2.14, 43.67], [-3.34, 4.65, 43.22], [-6.22, -3.67, 43.22], [-2.75, 6.44, 42.77], [-5.63, -1.87, 42.77], [-1.81, 4.07, 42.23], [-2.77, 9.06, 42.23], [-8.26, 1.14, 41.64], [-7.3, -3.85, 41.64], [-1.49, 2.51, 41.2], [-2.45, 7.5, 41.2], [-7.21, -1.12, 40.76], [-4.33, 7.2, 40.76], [-2.13, 5.93, 40.18], [-5.01, -2.38, 40.18], [-1.18, 3.53, 39.59], [-2.1, 8.53, 39.6], [-8.27, -1.35, 39.18], [-3.48, -2.99, 39.18], [-7.63, 0.43, 38.73], [-6.75, -4.55, 38.58], [-6.81, -1.95, 38.07], [-3.91, 6.38, 38.12], [-1.65, 5.15, 37.54], [-4.54, -3.2, 37.56], [-6.38, -3.49, 37.01], [-3.47, 4.83, 37.11], [-8.16, -3.66, 36.31], [-1.53, 7.79, 36.76], [-6.94, -0.08, 35.99], [-2.2, -1.74, 36.16], [-5.84, -2.45, 35.44], [-3.23, 5.89, 35.46], [-1.79, 2.54, 34.83], [-2.62, 7.67, 35.15], [-1.74, 4.4, 33.71], [-2.03, -1.33, 33.58], [-1.83, 6.64, 32.24], [-0.8, 1.59, 52.07], [-5.24, 5.84, 52.75], [-4.29, -0.42, 52.27], [-8.99, 3.57, 51.3], [-4.09, 1.57, 51.39], [-2.23, -1.48, 50.94], [-3.54, 3.41, 50.95], [-7.45, 2.7, 50.45], [-2.62, 1.05, 50.29], [-4.18, -3.5, 49.72], [-5.22, 1.41, 49.86], [-7.08, 1.16, 49.36], [-2.2, -0.49, 49.25], [-5.06, 4.11, 48.89], [-4.05, -0.87, 48.89], [-7.58, 4.56, 48.3], [-2.76, 2.93, 48.33], [-6.69, 2.18, 47.77], [-1.88, 0.54, 47.69], [-6.09, 3.95, 47.25], [-5.14, -1.0, 47.25], [-5.52, 5.74, 46.84], [-4.54, 0.78, 46.85], [-4.56, 3.36, 46.26], [-3.6, -1.63, 46.26], [-7.16, 3.75, 45.67], [-2.36, 2.09, 45.67], [-4.23, 1.79, 45.23], [-9.03, 3.46, 45.23], [-6.11, 1.49, 44.79], [-1.31, -0.17, 44.79], [-4.87, 5.22, 44.21], [-3.91, 0.23, 44.21], [-3.94, 2.85, 43.67], [-6.82, -5.46, 43.67], [-7.18, 1.32, 43.22], [-2.38, -0.34, 43.22], [-6.59, 3.11, 42.77], [-1.79, 1.45, 42.77], [-5.65, 0.75, 42.23], [-6.61, 5.74, 42.23], [-4.42, 4.46, 41.64], [-3.46, -0.53, 41.64], [-5.33, -0.82, 41.2], [-6.29, 4.17, 41.2], [-3.37, 2.21, 40.76], [-8.17, 3.87, 40.76], [-5.97, 2.61, 40.18], [-1.17, 0.94, 40.18], [-5.01, 0.22, 39.6], [-5.99, 5.2, 39.6], [-4.44, 2.01, 39.18], [-7.31, -6.31, 39.17], [-3.88, 3.79, 38.66], [-2.8, -1.22, 38.8], [-2.93, 1.45, 38.17], [-7.75, 3.07, 38.1], [-5.51, 1.86, 37.55], [-0.71, 0.2, 37.56], [-2.57, -0.16, 37.23], [-7.36, 1.45, 37.15], [-4.42, -0.52, 36.92], [-5.34, 4.6, 36.55], [-3.13, 3.31, 35.97], [-5.95, -4.99, 35.76], [-2.35, 0.8, 35.58], [-7.12, 2.43, 35.51], [-5.3, -0.64, 35.17], [-6.33, 4.18, 34.99], [-6.38, -0.99, 33.4], [-5.84, 5.85, 33.67], [-3.66, 2.19, 33.63]], "relaxed_positions_A": [[-5.75, -3.32, 9.23], [-3.83, -2.21, 9.98], [-3.83, -2.21, 12.33], [-5.75, -1.11, 13.11], [-5.76, -1.11, 15.46], [-5.76, -3.33, 16.24], [-5.76, -3.33, 18.59], [-3.84, -2.22, 19.38], [-3.84, -2.22, 21.73], [-5.76, -1.11, 22.51], [-5.76, -1.11, 24.87], [-5.76, -3.33, 25.65], [-5.77, -3.32, 27.99], [-3.86, -2.21, 28.81], [-3.9, -2.13, 31.17], [-5.92, -1.11, 31.88], [-5.75, -3.32, 7.73], [-7.67, 0.0, 9.23], [-5.75, 1.11, 9.98], [-5.75, 1.11, 12.33], [-7.67, 2.22, 13.11], [-7.68, 2.22, 15.46], [-7.68, 0.0, 16.24], [-7.68, 0.0, 18.59], [-5.76, 1.11, 19.38], [-5.76, 1.11, 21.73], [-7.68, 2.22, 22.51], [-7.68, 2.22, 24.87], [-7.68, 0.0, 25.65], [-7.68, 0.02, 28.0], [-5.74, 1.13, 28.78], [-5.67, 1.08, 31.14], [-7.57, 2.3, 31.54], [-7.67, 0.01, 7.73], [-3.83, 0.0, 9.23], [-1.91, 1.11, 9.98], [-1.91, 1.11, 12.33], [-3.83, 2.22, 13.11], [-3.84, 2.22, 15.46], [-3.84, 0.0, 16.24], [-3.84, 0.0, 18.59], [-1.92, 1.11, 19.38], [-1.92, 1.11, 21.73], [-3.84, 2.22, 22.51], [-3.84, 2.22, 24.87], [-3.84, 0.0, 25.65], [-3.85, -0.01, 27.99], [-1.93, 1.09, 28.78], [-1.96, 1.08, 31.14], [-3.8, 2.24, 32.04], [-3.83, 0.01, 7.73], [-5.75, 3.33, 9.23], [-3.83, 4.44, 9.98], [-3.83, 4.44, 12.33], [-5.75, 5.55, 13.11], [-5.76, 5.54, 15.46], [-5.76, 3.33, 16.24], [-5.76, 3.33, 18.59], [-3.84, 4.43, 19.38], [-3.84, 4.43, 21.73], [-5.76, 5.54, 22.51], [-5.76, 5.54, 24.87], [-5.76, 3.33, 25.65], [-5.75, 3.35, 28.01], [-3.85, 4.45, 28.86], [-3.89, 4.43, 31.23], [-5.68, 5.72, 32.11], [-5.75, 3.33, 7.73], [-9.59, 3.33, 9.23], [-7.67, 4.44, 9.98], [-7.67, 4.44, 12.33], [-7.67, -4.43, 13.11], [-7.68, -4.43, 15.46], [-7.68, -6.65, 16.24], [-7.68, -6.65, 18.59], [-7.68, 4.43, 19.38], [-7.68, 4.43, 21.73], [-7.68, -4.43, 22.51], [-7.68, -4.43, 24.87], [0.0, 0.0, 25.65], [-9.6, 3.3, 28.04], [-7.69, 4.44, 28.8], [-7.52, 4.53, 31.2], [-7.64, -4.49, 31.51], [-9.59, 3.33, 7.73], [-1.91, 3.33, 9.23], [-7.67, -2.21, 9.98], [-7.67, -2.21, 12.33], [-1.91, 5.55, 13.11], [-1.92, 5.54, 15.46], [-1.92, 3.33, 16.24], [-1.92, 3.33, 18.59], [-7.68, -2.22, 19.38], [-7.68, -2.22, 21.73], [-1.92, 5.54, 22.51], [-1.92, 5.54, 24.87], [-1.92, 3.33, 25.65], [-1.97, 3.31, 28.0], [-7.71, -2.22, 28.66], [-7.69, -2.28, 30.97], [-1.86, 5.0, 32.26], [-1.91, 3.33, 7.73], [-3.83, 6.66, 9.23], [-1.91, 7.76, 9.98], [-1.91, 7.76, 12.33], [-1.91, -1.11, 13.11], [-1.92, -1.11, 15.46], [-3.84, 6.65, 16.24], [-3.84, 6.65, 18.59], [-1.92, 7.76, 19.38], [-1.92, 7.76, 21.73], [-1.92, -1.11, 22.51], [-1.92, -1.11, 24.87], [-3.84, 6.65, 25.65], [-3.86, 6.65, 28.02], [-1.93, 7.72, 28.86], [-1.92, 7.91, 31.24], [-1.98, -1.1, 32.01], [-3.83, 6.66, 7.73], [-4.64, -1.73, 52.0], [-9.07, 2.53, 52.68], [-8.13, -3.74, 52.2], [-5.14, 6.91, 51.23], [-7.93, -1.74, 51.32], [-6.06, -4.8, 50.87], [-7.38, 0.1, 50.88], [-3.6, 6.04, 50.38], [-6.45, -2.26, 50.22], [-0.33, -0.16, 49.64], [-1.37, 4.75, 49.79], [-3.23, 4.5, 49.29], [-6.03, -3.81, 49.17], [-8.89, 0.79, 48.82], [-7.88, -4.18, 48.82], [-3.73, 7.9, 48.23], [-6.6, -0.38, 48.26], [-2.84, 5.52, 47.7], [-5.72, -2.78, 47.62], [-2.24, 7.28, 47.18], [-1.29, 2.34, 47.18], [-9.35, 2.43, 46.77], [-8.37, -2.53, 46.78], [-8.39, 0.05, 46.19], [-7.43, -4.94, 46.19], [-3.31, 7.09, 45.6], [-6.19, -1.23, 45.6], [-8.07, -1.52, 45.16], [-5.19, 6.8, 45.16], [-2.26, 4.83, 44.72], [-5.14, -3.48, 44.72], [-8.71, 1.9, 44.14], [-7.75, -3.08, 44.14], [-7.77, -0.46, 43.6], [-2.97, -2.12, 43.6], [-3.34, 4.66, 43.15], [-6.22, -3.66, 43.15], [-2.75, 6.45, 42.7], [-5.63, -1.86, 42.7], [-1.81, 4.09, 42.16], [-2.77, 9.07, 42.16], [-8.25, 1.15, 41.57], [-7.29, -3.84, 41.57], [-1.48, 2.52, 41.13], [-2.44, 7.51, 41.13], [-7.2, -1.1, 40.69], [-4.32, 7.21, 40.69], [-2.12, 5.94, 40.11], [-5.0, -2.37, 40.11], [-1.17, 3.55, 39.55], [-2.09, 8.55, 39.56], [-8.26, -1.33, 39.11], [-3.48, -2.98, 39.11], [-7.63, 0.42, 38.66], [-6.75, -4.56, 38.52], [-6.82, -1.97, 38.04], [-3.93, 6.35, 38.07], [-1.66, 5.16, 37.51], [-4.56, -3.22, 37.53], [-6.4, -3.5, 36.95], [-3.47, 4.83, 37.03], [-8.14, -3.65, 36.27], [-1.53, 7.82, 36.72], [-6.93, -0.07, 35.96], [-2.15, -1.74, 36.15], [-5.83, -2.44, 35.43], [-3.22, 5.91, 35.43], [-1.81, 2.55, 34.74], [-2.61, 7.69, 35.09], [-1.74, 4.38, 33.73], [-2.0, -1.35, 33.6], [-1.79, 6.64, 32.3], [-0.8, 1.6, 52.0], [-5.23, 5.86, 52.68], [-4.29, -0.41, 52.2], [-8.98, 3.59, 51.23], [-4.09, 1.58, 51.32], [-2.22, -1.47, 50.87], [-3.54, 3.43, 50.88], [-7.44, 2.72, 50.38], [-2.61, 1.06, 50.22], [-4.17, -3.49, 49.64], [-5.21, 1.42, 49.79], [-7.07, 1.18, 49.29], [-2.19, -0.48, 49.17], [-5.05, 4.12, 48.82], [-4.04, -0.85, 48.82], [-7.57, 4.58, 48.23], [-2.76, 2.94, 48.26], [-6.68, 2.19, 47.7], [-1.88, 0.55, 47.62], [-6.08, 3.96, 47.18], [-5.13, -0.98, 47.18], [-5.51, 5.76, 46.77], [-4.53, 0.79, 46.78], [-4.55, 3.37, 46.19], [-3.59, -1.62, 46.19], [-7.15, 3.76, 45.6], [-2.35, 2.1, 45.6], [-4.23, 1.81, 45.16], [-9.03, 3.47, 45.16], [-6.1, 1.51, 44.72], [-1.3, -0.16, 44.72], [-4.87, 5.23, 44.14], [-3.91, 0.24, 44.14], [-3.93, 2.86, 43.6], [-6.81, -5.45, 43.6], [-7.18, 1.33, 43.15], [-2.38, -0.33, 43.15], [-6.59, 3.13, 42.7], [-1.79, 1.46, 42.7], [-5.65, 0.76, 42.16], [-6.61, 5.75, 42.16], [-4.41, 4.48, 41.57], [-3.45, -0.51, 41.57], [-5.32, -0.8, 41.13], [-6.28, 4.18, 41.13], [-3.36, 2.22, 40.69], [-8.16, 3.88, 40.69], [-5.96, 2.62, 40.11], [-1.16, 0.96, 40.11], [-4.99, 0.24, 39.57], [-5.97, 5.22, 39.57], [-4.44, 2.02, 39.11], [-7.31, -6.3, 39.1], [-3.88, 3.79, 38.58], [-2.8, -1.23, 38.73], [-2.95, 1.43, 38.13], [-7.76, 3.05, 38.06], [-5.52, 1.85, 37.52], [-0.73, 0.19, 37.53], [-2.58, -0.16, 37.15], [-7.36, 1.46, 37.08], [-4.42, -0.52, 36.87], [-5.31, 4.59, 36.47], [-3.08, 3.31, 35.95], [-5.92, -4.98, 35.73], [-2.35, 0.8, 35.55], [-7.1, 2.45, 35.48], [-5.32, -0.64, 35.11], [-6.31, 4.2, 34.92], [-6.42, -1.01, 33.42], [-5.81, 5.87, 33.73], [-3.62, 2.24, 33.65]], "largest_force_eV_per_A": 0.056}, "notes_on_the_results": {"warnings": ["Alone, the slab of Si has states deep in its gap, as a face that isn't fully reconstructed does. Its bare levels, the dipole and the work may therefore be far from a real surface's, and so may the line-up where the crystals hardly bond.", "The slab of TeO₃ carries a field, by which its levels are put 0.20 eV higher at the interface than in its middle. The values are less sure for that.", "Alone, the slab of TeO₃ has states deep in its gap, as a face that isn't fully reconstructed does. Its bare levels, the dipole and the work may therefore be far from a real surface's, and so may the line-up where the crystals hardly bond.", "The joined cell has rearranged, moving an atom of O in TeO₃ by 2.9 Å, and another search could end elsewhere.", "The crystals have begun to react or mix, and the values include that. These atoms have lost at least half of their shortest bonds to their own crystal, and are bonded to the other: 1 O of TeO₃ (from Te to Si).", "Alone, the slab of TeO₃ has rearranged, moving an atom of O by 1.8 Å. Its bare levels are that slab's, and the work is measured against it."]}, "run_times": ["structure search with the learned potential PET-MAD and D3 (263 atoms): 978 s on 16 vCPUs (AMD EPYC).", "r²SCAN+rVV10 potentials and edges of a bulk crystal in our DFT code, 2 runs (2 to 8 atoms): 5 to 7 s each on 16 vCPUs (Intel Xeon).", "HSE06 band edges of a bulk crystal in our DFT code, 2 runs (2 to 8 atoms): 6 to 11 s each on 16 vCPUs (AMD EPYC, Intel Xeon).", "r²SCAN+rVV10 relaxation of a slab in our DFT code, 3 runs (119 to 263 atoms): 97 to 684 s each on 16 vCPUs (AMD EPYC).", "r²SCAN+rVV10 single point of a slab in our DFT code (263 atoms): 442 s on 60 vCPUs (AMD EPYC).", "r²SCAN+rVV10 single point of a slab in our DFT code, 2 runs (119 to 144 atoms): 107 to 163 s each on 16 vCPUs (AMD EPYC)."]}